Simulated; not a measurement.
{"material": "Pnma Ni₃B(011) on F-43m ZnS(110)", "family": "metals on semiconductors and insulators", "design": {"substrate": "ZnS", "film": "Ni3B", "fit": 1}, "method": "One abrupt interface between two stoichiometric slabs in vacuum, at 0 K, with the film strained to the substrate. Indices are on the axes of each space group's standard setting. Each crystal was relaxed beforehand in r²SCAN+rVV10 in VASP. The learned potential PET-MAD ranked its faces and endings, and with D3 chose the arrangement, and but for magnetic metals and some other magnets set the film's thinning and inner displacements and each slab's far face, which DFT holds as they are. r²SCAN+rVV10 in our DFT code (PAW, 480 eV, dipole correction) relaxed up to 6 Å on each side of the interface, and the same atoms of each slab alone, for up to three pairs of endings. The values are those of the pair with the highest work of separation less the cost of its two cuts, which is the potential's less what the bare slabs gain in DFT. Band edges are those of the unstrained bulk crystals in HSE06, plus any spin–orbit shift from r²SCAN in VASP, lined up by the atoms' potentials in each slab's middle, and followed to the interface along any field there.", "check_against_measurements": {"summary": "The barriers were compared with published measurements on 249 pairs, whatever face was measured and with a pair's two barriers related by its measured gap, and were 0.45 eV off for electrons and 0.53 for holes (root mean square), with the largest misses on wide gaps. Their differences between two substrates under one metal beat predicting none, though for electrons only narrowly without the gaps of over 5 eV, but those between two metals on one substrate didn't: they were 0.44 eV off against 0.38, though 70% of those measured at 0.2 eV or more had the right sign. The works were compared with those of 62 pairs, mostly from liquid drops on ceramics or glass and then raised by 28% (the median by which the solid metals' calculated surface energies exceed their liquids' measured surface tensions), and were 0.76 J/m² too high on average, most of all on nitrides, SiC and diamond, and their differences were worse than predicting none (1.04 against 0.54 J/m²). The dipole is unchecked. Where two metals' barriers were calculated to differ by 0.65 eV or more, the measured difference was typically a third of that, so a ranking of metals is the calculation's, and may not hold in real contacts. The 25 electron barriers that were calculated at 0.6 eV or less, with 1.5 eV or more for holes, were 0.5 eV too low on average. About a fifth of the library was added after this comparison: most of its magnets, ordered alloys and semimetals, every crystal of over 24 atoms, and those with Pr, Nd or a noble gas. Eleven electron barriers with those metals, seven of them Cr's, were then 0.77 eV off, or 0.43 without Cr on BN, which was 2.2 eV too low. Three more were stopped unfinished.", "properties": {"electron barrier": {"bar": "missed, with an error in a change of substrate of 0.63 eV, against a bar of 0.40 and 1.31 for predicting no change", "least_change_taken_as_resolved": "0.65 eV"}, "hole barrier": {"bar": "missed, with an error in a change of substrate of 0.80 eV, against a bar of 0.40 and 1.71 for predicting no change", "least_change_taken_as_resolved": "0.8 eV"}}, "failed": {"a barrier's change between two metals on one substrate": "an error of 0.44 eV, against a bar of 0.40 and 0.38 for predicting no change", "work of separation": "an error in a change of 1.04 J/m², against a bar of 0.45 and 0.54 for predicting no change"}}, "known_limit": "Against measurements of liquid metals on crystals with a gap, this method's works of separation did worse than predicting no change. They are those of ideal, clean faces, and can be many times the measured ones, above all on diamond, SiC and nitrides. Our DFT code often warns that a k-mesh, which is shifted off Γ, lacks the crystal's symmetry. For 107 bulk crystals with that warning, the HSE06 gaps were within 0.1 eV of VASP's. Its effect on the slabs is untested.", "warnings": ["Nothing tests how far the two crystals would react in time, or whether this interface could be grown. Other faces, endings or oxygen contents can give very different values."], "substrate": {"formula": "ZnS", "space_group": "F-43m", "lattice_lengths_A": [5.37, 5.37, 5.37], "face": "(110)", "cells_in_the_ending": 1, "outer_planes_before_relaxing": "ZnS, ZnS at 1.9 Å", "on_the_relaxed_bare_face": "each element's outermost atom lies at a depth of 0.0 Å for S and 0.6 Å for Zn", "hse06_gap_eV": 3.4, "r2scan_rvv10_gap_without_spin_orbit_coupling_eV": 2.7, "spin_orbit_coupling_included": true, "bare_ionisation_energy_eV": 6.79, "bare_electron_affinity_eV": 3.39}, "film": {"formula": "Ni3B", "space_group": "Pnma", "lattice_lengths_A": [5.139, 6.54, 4.328], "face": "(011)", "cells_in_the_ending": 1, "outer_planes_before_relaxing": "Ni₂, Ni₂ at 0.3 Å, B₂ at 0.7 Å, Ni₂ at 1.0 Å", "on_the_relaxed_bare_face": "each element's outermost atom lies at a depth of 0.0 Å for Ni and 0.4 Å for B", "note": "The lattice lengths are the unstrained crystal's, and the bare levels the strained film's.", "bare_work_function_eV": 4.9}, "fit": "1 cell of Ni₃B(011) on 2 of ZnS(110), with [100] along [001], in 40.8 Å² and 104 atoms; the film is strained by +4.5% and −3.1% in the plane and −0.9% along its normal", "values": {"electron_barrier_eV": 1.55, "hole_barrier_eV": 1.86, "work_of_separation_J_per_m2": 1.98, "shortest_distance_across_A": 2.14, "interface_dipole_eV": -0.03}, "standard_errors": {}, "definitions": {"electron_barrier_eV": "The substrate's conduction edge less the Fermi level.", "hole_barrier_eV": "The Fermi level less the substrate's valence edge.", "work_of_separation_J_per_m2": "The energy to part the interface into two relaxed slabs, with the film still strained.", "shortest_distance_across_A": "The shortest distance between an atom of the substrate and one of the film.", "interface_dipole_eV": "How far joining raises the film's levels against the substrate's, from where a common vacuum level puts them."}, "search": ["the learned potential PET-MAD, with D3's dispersion, relaxed 32 placings of 3 pairs of endings, and has a work of separation of 2.07 J/m² for this one", "ZnS ends, before relaxing and in one cell of its face, in ZnS, ZnS at 1.9 Å", "Ni₃B ends, before relaxing and in one cell of its face, in Ni₂, Ni₂ at 0.3 Å, B₂ at 0.7 Å, Ni₂ at 1.0 Å"], "other_endings": ["in the same DFT with Ni₃B ending in Ni, Ni at 0.9 Å, Ni₂ at 1.2 Å, B₂ at 1.6 Å (the cut goes through a plane of Ni₂, and leaves it partly filled, with Ni), which ranks 0.32 J/m² behind: electron barrier 1.44 eV, hole barrier 1.97 eV, dipole −0.28 eV and work of separation 1.95 J/m², with a bare work function of 4.55 eV for Ni₃B and Ni–S nearest across (its joined cell's furthest atom, of Zn, moved 0.89 Å)", "in the same DFT with Ni₃B ending in Ni₂, B₂ at 0.3 Å, Ni₂ at 0.7 Å, Ni₂ at 1.4 Å, which ranks 0.55 J/m² behind: electron barrier 1.68 eV, hole barrier 1.72 eV, dipole −0.59 eV and work of separation 1.69 J/m², with a bare work function of 4.48 eV for Ni₃B and Ni–S nearest across (its joined cell's furthest atom, of B, moved 0.42 Å)"], "bonding": "shortest distance across 2.14 Å (Ni–S, the film's atom first); contacts within 1.17 times their covalent radii and 0.7 Å of both atoms' shortest: Ni–S 9.8 per nm² at 2.14–2.23 Å, Ni–Zn 12.3 per nm² at 2.40–2.81 Å", "structure": {"cell_A": [[0.0, 5.37, 0.0], [-7.595, 0.0, 0.0], [0.0, 0.0, 46.08]], "symbols": "Zn S Zn S Zn S Zn S Zn S Zn S Zn S Zn S Zn S Zn S Zn S Zn S Zn S Zn S Zn S Zn S Zn S Zn S Zn S Zn S Ni Ni Ni Ni B B Ni Ni Ni Ni B B Ni Ni Ni Ni Ni Ni Ni Ni B B Ni Ni Ni Ni B B Ni Ni Ni Ni Ni Ni Ni Ni B B Ni Ni Ni Ni B B Ni Ni Ni Ni Ni Ni Ni Ni B B Ni Ni Ni Ni B B Ni Ni Ni Ni", "substrate_atoms": 40, "positions_from_the_learned_potential_A": [[-1.9, 3.07, 7.7], [-0.0, 4.12, 7.13], [-3.8, 5.37, 9.07], [-1.9, 1.34, 9.17], [-1.9, 2.7, 11.08], [-3.8, 4.05, 11.03], [-0.0, 5.37, 12.95], [-1.9, 1.34, 12.95], [-1.9, 2.69, 14.85], [-0.0, 4.03, 14.85], [-3.8, 0.0, 16.75], [-1.9, 1.34, 16.75], [-1.9, 2.69, 18.65], [-3.8, 4.03, 18.65], [-3.78, 5.36, 20.56], [-1.9, 1.35, 20.55], [-1.91, 2.69, 22.45], [-3.81, 4.02, 22.45], [-3.94, 5.15, 24.5], [-2.09, 1.3, 24.28], [-5.7, 3.07, 7.7], [-3.8, 4.12, 7.13], [-7.59, 5.37, 9.07], [-5.7, 1.34, 9.17], [-5.7, 2.7, 11.08], [-7.59, 4.05, 11.03], [-3.8, 5.37, 12.95], [-5.7, 1.34, 12.95], [-5.7, 2.69, 14.85], [-3.8, 4.03, 14.85], [0.0, 0.0, 16.75], [-5.7, 1.34, 16.75], [-5.7, 2.69, 18.65], [0.0, 4.03, 18.65], [-0.01, 0.01, 20.54], [-5.69, 1.31, 20.51], [-5.7, 2.69, 22.34], [-0.0, 4.01, 22.43], [-7.28, 4.72, 24.55], [-5.63, 1.52, 24.32], [-6.13, 0.33, 38.95], [-2.33, 2.91, 38.94], [-0.82, 4.85, 38.88], [-4.62, 3.76, 38.88], [-5.87, 2.27, 38.53], [-2.07, 0.97, 38.53], [-0.29, 1.88, 38.28], [-4.09, 1.35, 38.28], [-6.65, 3.81, 37.58], [-2.86, 4.8, 37.58], [-1.15, 3.58, 37.33], [-4.94, 5.03, 37.33], [-6.1, 1.26, 36.79], [-2.3, 1.97, 36.79], [-0.68, 0.08, 36.52], [-4.48, 3.16, 36.52], [-3.95, 0.44, 35.66], [-0.15, 2.8, 35.66], [-6.11, 4.67, 35.38], [-2.31, 3.94, 35.38], [-3.48, 2.32, 34.97], [-7.28, 0.91, 34.97], [-5.61, 2.01, 34.62], [-1.82, 1.22, 34.62], [-4.3, 3.92, 34.02], [-0.5, 4.69, 34.01], [-6.42, 3.59, 33.67], [-2.62, 5.0, 33.67], [-3.81, 1.23, 33.28], [-0.01, 2.0, 33.28], [-5.98, 0.11, 32.98], [-2.2, 3.12, 32.98], [-1.61, 0.44, 32.09], [-5.4, 2.8, 32.09], [-3.79, 4.69, 31.79], [-7.58, 3.91, 31.79], [-1.18, 2.32, 31.41], [-4.98, 0.91, 31.41], [-3.3, 2.0, 31.06], [-7.1, 1.23, 31.06], [-1.99, 3.92, 30.45], [-5.78, 4.68, 30.44], [-4.11, 3.59, 30.09], [-0.31, 5.01, 30.1], [-1.5, 1.26, 29.72], [-5.29, 1.98, 29.72], [-3.67, 0.1, 29.4], [-7.47, 3.13, 29.41], [-6.87, 0.45, 28.53], [-3.08, 2.77, 28.52], [-1.5, 4.74, 28.27], [-5.3, 3.86, 28.24], [-6.48, 2.32, 27.78], [-2.69, 0.92, 27.76], [-0.95, 2.03, 27.52], [-4.74, 1.21, 27.49], [-7.32, 4.0, 26.84], [-3.53, 4.57, 26.84], [-1.73, 3.64, 26.65], [-5.53, 4.96, 26.62], [-6.77, 1.1, 26.15], [-2.93, 2.21, 26.1], [-1.49, 0.17, 26.0], [-5.26, 3.07, 25.9]], "relaxed_positions_A": [[-1.9, 3.07, 7.7], [-0.0, 4.12, 7.13], [-3.8, 5.37, 9.07], [-1.9, 1.34, 9.17], [-1.9, 2.7, 11.08], [-3.8, 4.05, 11.03], [0.0, 5.37, 12.95], [-1.9, 1.34, 12.95], [-1.9, 2.69, 14.85], [0.0, 4.03, 14.85], [-3.8, 0.0, 16.75], [-1.9, 1.34, 16.75], [-1.9, 2.69, 18.65], [-3.8, 4.03, 18.65], [-3.77, 5.35, 20.56], [-1.89, 1.34, 20.54], [-1.89, 2.68, 22.44], [-3.79, 4.01, 22.43], [-3.9, 5.1, 24.51], [-2.07, 1.3, 24.29], [-5.7, 3.07, 7.7], [-3.8, 4.12, 7.13], [-7.59, 5.37, 9.07], [-5.7, 1.34, 9.17], [-5.7, 2.7, 11.08], [-7.59, 4.05, 11.03], [-3.8, 5.37, 12.95], [-5.7, 1.34, 12.95], [-5.7, 2.69, 14.85], [-3.8, 4.03, 14.85], [0.0, 0.0, 16.75], [-5.7, 1.34, 16.75], [-5.7, 2.69, 18.65], [0.0, 4.03, 18.65], [0.0, 0.01, 20.54], [-5.68, 1.31, 20.51], [-5.68, 2.66, 22.37], [0.03, 4.0, 22.43], [-7.34, 4.73, 24.56], [-5.55, 1.52, 24.37], [-6.14, 0.33, 38.96], [-2.34, 2.92, 38.96], [-0.83, 4.86, 38.89], [-4.63, 3.76, 38.89], [-5.87, 2.28, 38.55], [-2.07, 0.98, 38.55], [-0.29, 1.89, 38.3], [-4.09, 1.36, 38.29], [-6.66, 3.82, 37.59], [-2.86, 4.81, 37.59], [-1.15, 3.59, 37.34], [-4.95, 5.04, 37.34], [-6.1, 1.27, 36.8], [-2.3, 1.98, 36.8], [-0.68, 0.09, 36.54], [-4.48, 3.16, 36.54], [-3.95, 0.45, 35.67], [-0.15, 2.81, 35.67], [-6.11, 4.68, 35.4], [-2.31, 3.95, 35.4], [-3.49, 2.33, 34.99], [-7.29, 0.92, 34.99], [-5.62, 2.02, 34.63], [-1.82, 1.23, 34.63], [-4.3, 3.93, 34.03], [-0.5, 4.69, 34.03], [-6.42, 3.6, 33.68], [-2.62, 5.01, 33.68], [-3.82, 1.24, 33.3], [-0.02, 2.01, 33.3], [-5.99, 0.12, 33.0], [-2.21, 3.13, 33.0], [-1.62, 0.45, 32.11], [-5.4, 2.81, 32.11], [-3.79, 4.7, 31.81], [-7.59, 3.92, 31.81], [-1.19, 2.33, 31.42], [-4.98, 0.92, 31.42], [-3.3, 2.0, 31.07], [-7.11, 1.24, 31.08], [-2.0, 3.93, 30.47], [-5.79, 4.7, 30.46], [-4.12, 3.6, 30.11], [-0.32, 5.02, 30.12], [-1.51, 1.26, 29.73], [-5.3, 1.99, 29.73], [-3.69, 0.12, 29.42], [-7.48, 3.13, 29.43], [-6.89, 0.46, 28.54], [-3.09, 2.79, 28.54], [-1.52, 4.74, 28.28], [-5.32, 3.87, 28.26], [-6.5, 2.34, 27.77], [-2.7, 0.93, 27.75], [-0.97, 2.05, 27.52], [-4.76, 1.23, 27.51], [-7.33, 4.02, 26.85], [-3.55, 4.59, 26.85], [-1.75, 3.64, 26.65], [-5.56, 4.98, 26.66], [-6.78, 1.1, 26.14], [-2.97, 2.24, 26.09], [-1.5, 0.19, 26.03], [-5.28, 3.09, 25.92]], "largest_force_eV_per_A": 0.019}, "run_times": ["structure search with the learned potential PET-MAD and D3 (104 atoms): 159 s on 16 vCPUs (Intel Xeon).", "r²SCAN+rVV10 potentials and edges of a bulk crystal in our DFT code (2 atoms): 4 s on 16 vCPUs (AMD EPYC).", "HSE06 band edges of a bulk crystal in our DFT code (2 atoms): 9 s on 16 vCPUs (Intel Xeon).", "r²SCAN+rVV10 relaxation of a slab in our DFT code, 7 runs (40 to 104 atoms): 23 to 286 s each on 16 vCPUs (AMD EPYC, Intel Xeon).", "r²SCAN+rVV10 single point of a slab in our DFT code, 7 runs (40 to 104 atoms): 30 to 270 s each on 16 vCPUs (AMD EPYC, Intel Xeon)."]}